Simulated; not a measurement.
{"material": "Cmce Ga(001) on P-3m1 Ge₂Sb₂Te₅(0001)", "family": "metals on semiconductors and insulators", "design": {"substrate": "Ge2Sb2Te5", "film": "Ga", "fit": 1}, "method": "One abrupt interface between two stoichiometric slabs in vacuum, at 0 K, with the film strained to the substrate. Indices are on the axes of each space group's standard setting. Each crystal was relaxed beforehand in r²SCAN+rVV10 in VASP. The learned potential PET-MAD ranked its faces and endings, and with D3 chose the arrangement, and but for magnetic metals and some other magnets set the film's thinning and inner displacements and each slab's far face, which DFT holds as they are. r²SCAN+rVV10 in our DFT code (PAW, 480 eV, dipole correction) relaxed up to 6 Å on each side of the interface, and the same atoms of each slab alone, for up to three pairs of endings. The values are those of the pair with the highest work of separation less the cost of its two cuts, which is the potential's less what the bare slabs gain in DFT. Band edges are those of the unstrained bulk crystals in HSE06, plus any spin–orbit shift from r²SCAN in VASP, lined up by the atoms' potentials in each slab's middle, and followed to the interface along any field there.", "check_against_measurements": {"summary": "The barriers were compared with published measurements on 249 pairs, whatever face was measured and with a pair's two barriers related by its measured gap, and were 0.45 eV off for electrons and 0.53 for holes (root mean square), with the largest misses on wide gaps. Their differences between two substrates under one metal beat predicting none, though for electrons only narrowly without the gaps of over 5 eV, but those between two metals on one substrate didn't: they were 0.44 eV off against 0.38, though 70% of those measured at 0.2 eV or more had the right sign. The works were compared with those of 62 pairs, mostly from liquid drops on ceramics or glass and then raised by 28% (the median by which the solid metals' calculated surface energies exceed their liquids' measured surface tensions), and were 0.76 J/m² too high on average, most of all on nitrides, SiC and diamond, and their differences were worse than predicting none (1.04 against 0.54 J/m²). The dipole is unchecked. Where two metals' barriers were calculated to differ by 0.65 eV or more, the measured difference was typically a third of that, so a ranking of metals is the calculation's, and may not hold in real contacts. The 25 electron barriers that were calculated at 0.6 eV or less, with 1.5 eV or more for holes, were 0.5 eV too low on average. About a fifth of the library was added after this comparison: most of its magnets, ordered alloys and semimetals, every crystal of over 24 atoms, and those with Pr, Nd or a noble gas. Eleven electron barriers with those metals, seven of them Cr's, were then 0.77 eV off, or 0.43 without Cr on BN, which was 2.2 eV too low. Three more were stopped unfinished.", "properties": {"electron barrier": {"bar": "missed, with an error in a change of substrate of 0.63 eV, against a bar of 0.40 and 1.31 for predicting no change", "least_change_taken_as_resolved": "0.65 eV"}, "hole barrier": {"bar": "missed, with an error in a change of substrate of 0.80 eV, against a bar of 0.40 and 1.71 for predicting no change", "least_change_taken_as_resolved": "0.8 eV"}}, "failed": {"a barrier's change between two metals on one substrate": "an error of 0.44 eV, against a bar of 0.40 and 0.38 for predicting no change", "work of separation": "an error in a change of 1.04 J/m², against a bar of 0.45 and 0.54 for predicting no change"}}, "known_limit": "Against measurements of liquid metals on crystals with a gap, this method's works of separation did worse than predicting no change. They are those of ideal, clean faces, and can be many times the measured ones, above all on diamond, SiC and nitrides.", "warnings": ["Spin–orbit coupling may close or invert Ge₂Sb₂Te₅'s gap, which these edges don't allow for, so they may be out by a few tenths of an eV.", "Ge₂Sb₂Te₅ is a small ordered cell, which stands for a crystal whose mixed atoms are usually disordered. Its gap and band edges may differ from a random one's by a few tenths of an eV.", "Nothing tests how far the two crystals would react in time, or whether this interface could be grown. Other faces, endings or oxygen contents can give very different values."], "caution": "Some of these results are doubtful; see the notes after them.", "substrate": {"formula": "Ge2Sb2Te5", "space_group": "P-3m1", "lattice_lengths_A": [4.243, 4.243, 17.33], "face": "(0001)", "cells_in_the_ending": 1, "outer_planes_before_relaxing": "Te, Sb at 1.7 Å", "on_the_relaxed_bare_face": "each element's outermost atom lies at a depth of 0.0 Å for Te, 1.7 Å for Sb and 5.4 Å for Ge", "hse06_gap_eV": 0.33, "r2scan_rvv10_gap_without_spin_orbit_coupling_eV": 0.37, "spin_orbit_coupling_included": true, "bare_ionisation_energy_eV": 4.68, "bare_electron_affinity_eV": 4.35}, "film": {"formula": "Ga", "space_group": "Cmce", "lattice_lengths_A": [4.465, 7.564, 4.483], "face": "(001)", "cells_in_the_ending": 1, "outer_planes_before_relaxing": "Ga, Ga at 0.8 Å, Ga at 2.2 Å, Ga at 3.0 Å", "note": "The lattice lengths are the unstrained crystal's, and the bare levels the strained film's.", "bare_work_function_eV": 4.23}, "fit": "1 cell of Ga(001) on 1 of Ge₂Sb₂Te₅(0001), with [110] along [11-20], in 15.6 Å² and 30 atoms; the film is strained by −2.8% and −5.0% in the plane and +4.8% along its normal", "values": {"electron_barrier_eV": -0.1, "hole_barrier_eV": 0.44, "work_of_separation_J_per_m2": 0.63, "shortest_distance_across_A": 2.89, "interface_dipole_eV": -0.02}, "standard_errors": {"electron_barrier_eV": 0.2, "hole_barrier_eV": 0.2, "interface_dipole_eV": 0.2}, "definitions": {"electron_barrier_eV": "The substrate's conduction edge less the Fermi level.", "hole_barrier_eV": "The Fermi level less the substrate's valence edge.", "work_of_separation_J_per_m2": "The energy to part the interface into two relaxed slabs, with the film still strained.", "shortest_distance_across_A": "The shortest distance between an atom of the substrate and one of the film.", "interface_dipole_eV": "How far joining raises the film's levels against the substrate's, from where a common vacuum level puts them.", "standard_errors": "Rough allowances for tied endings, a field in a slab, charge in r²SCAN's bands or a semimetal's gap on the k-mesh. They aren't statistical, and leave out the method's own error."}, "search": ["the learned potential PET-MAD, with D3's dispersion, relaxed 32 placings, and has a work of separation of 0.72 J/m² for this one", "Ge₂Sb₂Te₅ ends, before relaxing and in one cell of its face, in Te, Sb at 1.7 Å", "Ga ends, before relaxing and in one cell of its face, in Ga, Ga at 0.8 Å, Ga at 2.2 Å, Ga at 3.0 Å"], "other_endings": [], "bonding": "shortest distance across 2.89 Å (Ga–Te, the film's atom first); contacts within 1.17 times their covalent radii and 0.7 Å of both atoms' shortest: Ga–Te 6.4 per nm² at 2.89 Å", "structure": {"cell_A": [[4.243, 0.0, 0.0], [-2.122, 3.675, 0.0], [0.0, 0.0, 60.48]], "symbols": "Te Sb Te Ge Te Ge Te Sb Te Te Sb Te Ge Te Ge Te Sb Te Ga Ga Ga Ga Ga Ga Ga Ga Ga Ga Ga Ga", "substrate_atoms": 18, "positions_from_the_learned_potential_A": [[2.12, 1.23, 7.14], [0.01, 0.0, 8.85], [0.0, 2.45, 10.86], [2.12, 1.22, 12.52], [0.0, 0.0, 14.24], [0.0, 2.45, 15.96], [2.12, 1.22, 17.62], [0.0, 0.0, 19.65], [0.0, 2.45, 21.35], [2.12, 1.22, 24.46], [0.0, 0.0, 26.17], [0.0, 2.45, 28.2], [2.12, 1.22, 29.85], [0.0, 0.0, 31.57], [0.0, 2.45, 33.29], [2.11, 1.22, 35.0], [0.09, 0.05, 36.94], [-0.01, 2.45, 38.73], [1.81, 3.47, 53.34], [-0.27, 2.27, 53.06], [1.06, 0.61, 51.2], [3.07, 1.77, 50.49], [1.94, 3.57, 48.85], [-0.06, 2.43, 48.08], [1.0, 0.59, 46.51], [3.0, 1.74, 45.72], [2.0, 3.61, 44.14], [-0.0, 2.45, 43.34], [0.76, 0.44, 41.64], [2.84, 1.64, 41.07]], "relaxed_positions_A": [[2.12, 1.23, 7.14], [0.01, 0.0, 8.85], [0.0, 2.45, 10.86], [2.12, 1.22, 12.52], [0.0, 0.0, 14.24], [0.0, 2.45, 15.96], [2.12, 1.22, 17.62], [0.0, 0.0, 19.65], [0.0, 2.45, 21.35], [2.12, 1.22, 24.46], [0.0, 0.0, 26.17], [0.0, 2.45, 28.2], [2.12, 1.22, 29.85], [0.0, 0.0, 31.57], [0.0, 2.45, 33.29], [2.14, 1.22, 34.97], [0.07, 0.05, 36.95], [-0.0, 2.42, 38.73], [1.83, 3.46, 53.42], [-0.25, 2.25, 53.15], [1.08, 0.59, 51.28], [3.09, 1.75, 50.57], [1.96, 3.56, 48.94], [-0.04, 2.41, 48.16], [1.02, 0.57, 46.6], [3.0, 1.74, 45.79], [1.94, 3.59, 44.23], [-0.04, 2.43, 43.4], [0.72, 0.4, 41.71], [2.83, 1.59, 41.12]], "largest_force_eV_per_A": 0.014}, "notes_on_the_results": {"warnings": ["The Fermi level has reached r²SCAN's own conduction band, whose carriers hold it back, so the barriers are less sure. The edges are read just behind the relaxed atoms.", "A negative barrier's size isn't reliable, since the edges were corrected after the charge had settled, and the k-mesh misses the band's extremum. It means that there is little or no barrier, and that the other is about the gap."]}, "run_times": ["structure search with the learned potential PET-MAD and D3 (30 atoms): 65 s on 16 vCPUs (Intel Xeon).", "r²SCAN+rVV10 potentials and edges of a bulk crystal in our DFT code (9 atoms): 9 s on 16 vCPUs (AMD EPYC).", "HSE06 band edges of a bulk crystal in our DFT code (9 atoms): 17 s on 16 vCPUs (AMD EPYC).", "r²SCAN+rVV10 relaxation of a slab in our DFT code, 3 runs (12 to 30 atoms): 16 to 49 s each on 16 vCPUs (AMD EPYC, Intel Xeon).", "r²SCAN+rVV10 single point of a slab in our DFT code, 3 runs (12 to 30 atoms): 11 to 100 s each on 16 vCPUs (AMD EPYC)."]}